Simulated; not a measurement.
{"title": "Diffusion of Li through Ta₄N₅, as an interstitial", "series": ["Guests in Ta₄N₅, between the sites", "Li in conducting nitrides, between the sites"], "method": "Plane-wave PAW DFT in our DFT code, in a neutral periodic cell of the ideal crystal, of fixed size, at 0 K, with no zero-point energy or spin–orbit coupling. The learned potentials PET-MAD-S 1.6 and PET-OMat-S 1.0 proposed starting structures, and give none of the values. r²SCAN relaxed them with quicker settings: a 2×2×2 k-mesh, a smearing of 0.2 eV, coarser grids, larger cores for a host's late metals, and plane waves that fade out around 390 eV. r²SCAN's energies are single points at those structures, on a 5×5×5 mesh (interpolated from a coarser one) with that cutoff at 510 eV and a search for lower electronic and magnetic states, and are extrapolated from a smearing of 0.1 eV to none. PBEsol, RPBE and optB86b-vdW gave single points on the coarse mesh, with spin only where r²SCAN has moments and with those structures stretched to each one's own lattice, and take r²SCAN's correction for the mesh. Tantalum has 13 valence electrons.", "search": "As the barrier was high, each potential first led a narrow search of its own. Since a low form had been set aside, a wider search let a displaced atom go about 6.2 Å from the guest, in place of 4.7. That one is kept. In it the potential found 30 forms and tried 125 paths between them. Over all the searches, r²SCAN made 61 relaxations, screened the saddles that could matter by single points, and made 23 climbing-image elastic bands, from bent starts. No saddle's vibrations were calculated. The search lets the guest push out a host atom that stays near, but adds no other defect to the ideal crystal. This is diffusion through the perfect lattice, while in a real film grain boundaries are often much faster.", "definitions": "The migration barrier is the highest saddle of the lowest path found on which the guest can travel without end, over the defect's lowest form. The highest saddle over the guest's own element is the solution energy plus the barrier. The guest comes from body-centred cubic Li. A relaxation volume is by how much the defect would swell the crystal at a fixed shape (which the bulk modulus also assumes), and directions are on the conventional cell's three axes.", "known_errors": "Interstitials' barriers in compounds haven't been checked against measurements. In tests, a final mesh 1.6 times as dense moved 9 barriers by 0.01 eV on average (0.4% of their size, and 0.03 eV at most), and 21 vacancies' formation energies by 0.03 eV on average (1.4% of their size, and 0.13 eV at most). Cells of twice the size moved 14 barriers by 0.09 eV on average (3.0% of their size, and 0.39 eV at most), and 12 vacancies' formation energies by 0.07 eV on average (2.3% of their size, and 0.29 eV at most). VASP in our DFT code's place moved 7 barriers by 0.01 eV on average (0.3% of their size, and 0.02 eV at most), and 4 vacancies' formation energies by 0.01 eV on average (0.3% of their size, and 0.02 eV at most). The search can miss a lower path or form. Of 53 routes that a test searched again, twice as hard and with other potentials, 4 ended with a saddle or a resting form over 0.1 eV lower, and 2 with one that much higher, by up to 23% of the barrier. ", "doubts": ["Some of these results are doubtful; see the notes after them."], "host": {"name": "Ta₄N₅", "structure": "rock salt with ordered vacancies on a fifth of the metal sites", "space_group": "I4/m (87)", "r²SCAN lattice constants, Å": [6.864, 6.864, 4.267], "r²SCAN bulk modulus, GPa": 311, "supercell": "135 sites, at least 12.6 Å from their images", "formation energy, eV per atom": {"r²SCAN": -1.26, "PBEsol": -1.26, "RPBE": -0.89, "optB86b-vdW": -1.26}, "r²SCAN mean Bader charges, e": {"Ta": 2.19, "N": -1.75}, "r²SCAN chemical potentials, in eV from the pure elements'": {"Ta-rich": {"Ta": 0.0, "N": -2.27}, "N-rich (where Ta vacancies cost nothing)": {"Ta": -1.96, "N": -0.7}}}, "values": {"migration barrier, eV": {"r²SCAN": 5.32, "PBEsol": 5.77, "RPBE": 5.09, "optB86b-vdW": 5.53}, "solution energy, eV": {"r²SCAN": -1.17, "PBEsol": -1.26, "RPBE": -0.92, "optB86b-vdW": -1.27}, "highest saddle over the guest's own element, eV": {"r²SCAN": 4.15, "PBEsol": 4.51, "RPBE": 4.17, "optB86b-vdW": 4.26}, "directions": "That barrier is for travel along [0 0 1] or any equivalent.", "migration barrier in all three dimensions (an upper bound), eV": {"r²SCAN": 5.4, "PBEsol": 5.88, "RPBE": 5.19, "optB86b-vdW": 5.63}, "agreement": "r²SCAN, PBEsol, RPBE and optB86b-vdW put the migration barrier from 5.09 to 5.77 eV, a spread of 13% of r²SCAN's value."}, "rates": {"about": "Each is log₁₀ of a rate in s⁻¹, as ν exp(−E/kT) with that functional's energy. ν is 3.4 THz, the frequency in a sine-shaped well of the limiting hop's r²SCAN height, length and mass. That leaves out the entropy and the number of equivalent hops, which can add two or more decades, and an error of 0.1 eV is 0.75 decades at 400 °C.", "one interstitial's passages over the highest saddle": {"100 °C": {"r²SCAN": -59.3, "PBEsol": -65.4, "RPBE": -56.2, "optB86b-vdW": -62.1}, "400 °C": {"r²SCAN": -27.3, "PBEsol": -30.6, "RPBE": -25.6, "optB86b-vdW": -28.9}, "800 °C": {"r²SCAN": -12.4, "PBEsol": -14.6, "RPBE": -11.4, "optB86b-vdW": -13.4}}}, "the lowest form, in r²SCAN": {"form": "The guest lies off the sites, 2.13 Å from the nearest.", "guest's nearest atoms' distances, Å": {"N": [2.12, 2.12, 2.17, 2.17, 2.17, 2.17]}, "guest's Bader charge, e": 0.89, "guest's Bader volume, Å³": 2.7, "guest's moment, μB": 0.0, "relaxation volume, Å³": 1.7, "atoms around the guest (x y z from it, Å)": "N 0.00 0.00 2.12; N 0.00 0.00 -2.12; N 0.63 2.08 0.00; N -2.08 0.63 0.00; N 2.08 -0.63 0.00; N -0.63 -2.08 0.00; Ta -1.96 0.74 2.18; Ta -0.74 -1.95 -2.19; Ta 0.74 1.96 -2.18; Ta 1.96 -0.74 -2.19; Ta 0.74 1.96 2.19; Ta 1.96 -0.74 2.19; Ta -0.74 -1.96 2.19; Ta -1.96 0.74 -2.19; Ta 2.74 1.51 0.00; Ta -1.51 2.74 0.01; Ta 1.51 -2.74 0.00; Ta -2.74 -1.51 0.00"}, "the highest saddle, in r²SCAN": {"on a hop in which": "an atom of Ta moves 2.93 Å", "guest's nearest atoms' distances, Å": {"N": [1.9, 1.99, 2.02, 2.18, 2.34]}, "guest's Bader charge, e": 0.86, "guest's Bader volume, Å³": 2.5, "guest's moment, μB": 0.0, "relaxation volume, Å³": 11.2, "atoms around the guest (x y z from it, Å)": "N -1.86 0.35 0.13; N 0.88 1.78 0.10; N 0.24 -0.30 -1.98; N 0.24 -0.37 2.13; N -0.26 -2.32 0.24; Ta 1.42 -1.69 1.21; N 2.57 -0.80 -0.06; Ta -1.75 0.47 -2.10; Ta -1.29 2.49 0.16; Ta 1.02 1.64 -2.07; Ta -1.69 0.42 2.34; Ta 1.07 1.65 2.27; Ta -0.46 -2.28 -1.96; Ta -2.47 -1.79 0.10; Ta 2.18 -1.06 -2.06; Ta 3.05 1.25 0.17; N -1.04 2.50 -1.96; Ta -0.75 -2.39 2.42; N -1.01 2.47 2.25"}, "path": {"about": "Energies here are r²SCAN's with the quicker settings, over form A, which is the lowest with the final ones. These hops can be repeated without end, and each round advances the guest by 4.27 Å along [0 0 1] on average.", "forms": {"A": {"energy, eV": 0.0, "form": "The guest lies off the sites, 2.13 Å from the nearest."}, "B": {"energy, eV": 1.07, "form": "The guest is on a site of Ta, 0.09 Å from its centre. An atom of Ta (3.1 Å from the guest) lies off the sites, 2.15 Å from an atom of N."}, "C": {"energy, eV": 1.35, "form": "The guest lies off the sites, 2.1 Å from the nearest. Empty or shared site: Ta (2.9 Å from the guest). An atom of Ta (5.1 Å from the guest) lies off the sites, 2.15 Å from an atom of N."}, "D": {"energy, eV": 1.57, "form": "The guest lies off the sites, 2.13 Å from the nearest. Empty or shared site: Ta (3.0 Å from the guest). An atom of Ta (5.2 Å from the guest) lies off the sites, 2.08 Å from an atom of N."}, "E": {"energy, eV": 3.77, "form": "The guest lies off the sites, 2.13 Å from the nearest. Empty or shared sites: Ta (3.0 Å from the guest), Ta (5.9 Å from the guest). An atom of Ta (4.7 Å from the guest) lies off the sites, 1.91 Å from an atom of N. An atom of Ta (5.3 Å from the guest) lies off the sites, 2.13 Å from an atom of N."}, "F": {"energy, eV": 2.32, "form": "The guest lies off the sites, 2.12 Å from the nearest. Empty or shared sites: Ta (3.0 Å from the guest), Ta (6.0 Å from the guest). An atom of Ta (5.2 Å from the guest) lies off the sites, 2.01 Å from an atom of N. An atom of Ta (5.2 Å from the guest) lies off the sites, 2.01 Å from an atom of N."}}, "hops": [{"from": "B", "to": "C", "in which": "the guest moves 2.9 Å", "top, eV": null, "note": "Its top wasn't converged in DFT, but was judged to lie below the highest."}, {"from": "C", "to": "D", "in which": "an atom of Ta moves 2.93 Å", "top, eV": 5.16}, {"from": "D", "to": "E", "in which": "an atom of Ta moves 1.57 Å", "top, eV": 4.03}, {"from": "E", "to": "F", "in which": "an atom of Ta moves 1.59 Å", "top, eV": 4.21}, {"from": "F", "to": "E", "in which": "an atom of Ta moves 1.59 Å", "top, eV": 4.21}, {"from": "E", "to": "D", "in which": "an atom of Ta moves 1.57 Å", "top, eV": 4.03}, {"from": "D", "to": "C", "in which": "an atom of Ta moves 2.93 Å", "top, eV": 5.16}, {"from": "C", "to": "B", "in which": "the guest moves 2.9 Å", "top, eV": null, "note": "Its top wasn't converged in DFT, but was judged to lie below the highest."}]}, "notes_on_the_results": {"doubts": ["With the highest saddle the whole cell distorts (its far half by 0.37 Å), so that energy may depend much on the cell's size."]}, "run_times": ["r²SCAN relaxation of the perfect supercell, in our DFT code (135 atoms): 188 s on 16 vCPUs (AMD EPYC).", "r²SCAN single points at the full cutoff, on the fine mesh with a search for lower electronic states, and on the coarse mesh, in our DFT code, 5 runs (135 to 136 atoms): 647 to 3,086 s each on 16 vCPUs (AMD EPYC, AMD EPYC 9755, Intel Xeon).", "single points in PBEsol, RPBE, optB86b-vdW, in our DFT code, 2 runs (135 to 136 atoms): 196 to 819 s each on 8 vCPUs (AMD EPYC).", "relaxations of a reference crystal or molecule in each functional, in our DFT code, 8 runs (1 to 9 atoms): 4 to 170 s each on 8 vCPUs (AMD EPYC).", "a search for forms and paths with the learned potential PET-MAD-S 1.6, which only proposes structures, 2 runs (136 atoms): 1,819 to 3,058 s each on 8 vCPUs (AMD EPYC, Intel Xeon).", "a stretch of the search for the lowest path, which is many r²SCAN relaxations and elastic bands, in our DFT code, 9 runs (136 atoms): 9 to 3,551 s each on 16 vCPUs (AMD EPYC, Intel Xeon).", "a search for forms and paths with the learned potential PET-OMat-S 1.0, which only proposes structures (136 atoms): 2,771 s on 8 vCPUs (AMD EPYC)."]}